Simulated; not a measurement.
{"material": "amorphous Si₈₄Al₁₆ oxynitride with 19% N", "family": "silicate, aluminate and oxynitride glasses", "design": {"Al": 16, "Mg": 0, "Sr": 0, "La": 0, "Y": 0, "Sc": 0, "Ta": 0, "Ti": 0, "nitrogen": 19}, "nominal_atomic_percent": {"Si": 30.51, "Al": 5.81, "O": 51.58, "N": 12.1}, "method": "One small cell of this glass, which a learned potential quenched from the melt. r²SCAN in the DFT code relaxed the atoms without spin, in a cell whose volume the potential had set, and HSE06 was run on the result. A gap lies between a cell's highest filled and lowest empty levels at Γ, so tail and defect states count. The formation energy is from the elements' crystals and O₂ and N₂ molecules, with no correction. The quench is many orders of magnitude faster than any real melt's, and the glass has no hydrogen or pores, so a deposited film may be denser or lighter. This composition may crystallise, unmix or lose nitrogen when it is really melted.", "check_against_measurements": "None of these values has been checked against measurements.", "atoms_in_the_cell": {"Al": 4, "N": 10, "O": 41, "Si": 25}, "shows_crystalline_order": false, "formation_energy_ev_per_atom": -2.485, "r2scan_gap_ev": 3.978, "hse06_gap_ev": 4.956, "relaxation": {"converged": true, "steps": 4, "energy_change_ev": -0.052, "largest_force_left_ev_per_angstrom": 0.048}, "structure_from_the_learned_potential": {"cubic_cell_side_angstrom": 10.271, "positions_angstrom": {"Al": [[0.194, 0.012, 3.328], [5.18, 4.824, 2.05], [1.267, 7.827, 2.708], [7.646, 9.251, 9.89]], "N": [[4.213, 5.747, 3.499], [6.82, 2.514, 7.063], [2.708, 7.226, 1.77], [1.459, 0.911, 10.074], [1.633, 8.668, 9.687], [3.985, 9.091, 0.149], [5.547, 6.435, 1.348], [4.641, 4.085, 6.012], [7.315, 7.441, 9.548], [0.908, 1.537, 4.101]], "O": [[2.912, 6.201, 9.528], [1.254, 5.404, 7.68], [9.488, 2.179, 6.288], [7.214, 4.684, 5.508], [2.98, 9.223, 5.884], [9.287, 9.598, 10.27], [6.541, 5.392, 7.809], [7.839, 0.132, 5.951], [6.712, 9.434, 1.344], [6.941, 8.631, 4.209], [0.921, 4.208, 3.6], [1.903, 2.529, 1.821], [9.75, 2.845, 0.89], [7.057, 2.616, 1.365], [4.015, 1.556, 6.308], [7.655, 2.311, 4.452], [3.455, 0.054, 8.16], [0.787, 7.756, 6.591], [7.229, 7.857, 6.786], [0.774, 0.153, 6.395], [1.024, 8.896, 4.217], [3.327, 3.8, 8.167], [7.211, 0.291, 8.823], [10.054, 5.62, 5.446], [7.88, 5.026, 0.642], [4.689, 8.665, 2.74], [1.449, 3.856, 9.85], [1.806, 2.752, 6.371], [5.897, 3.916, 3.472], [0.108, 6.616, 3.018], [4.568, 3.537, 1.139], [7.963, 7.402, 1.975], [8.624, 4.616, 3.381], [0.838, 9.423, 1.871], [5.539, 2.1, 9.502], [5.409, 9.612, 6.26], [9.077, 6.332, 7.76], [3.259, 3.196, 3.974], [4.917, 0.946, 1.586], [8.815, 9.868, 3.006], [8.058, 2.872, 9.282]], "Si": [[7.51, 6.748, 7.98], [4.38, 4.332, 4.352], [7.165, 6.556, 0.767], [1.382, 9.029, 5.827], [7.649, 8.814, 2.731], [6.259, 4.173, 6.733], [2.82, 7.625, 0.123], [5.502, 2.283, 0.844], [1.063, 2.532, 0.443], [4.997, 9.602, 1.429], [0.559, 9.721, 0.244], [8.251, 3.41, 0.523], [3.406, 3.024, 6.721], [6.923, 1.866, 8.661], [7.943, 1.754, 5.969], [3.995, 10.249, 6.642], [7.427, 3.874, 4.142], [10.062, 5.305, 3.856], [0.691, 1.691, 5.801], [6.872, 9.098, 5.794], [1.753, 2.859, 3.378], [0.151, 6.27, 6.878], [4.291, 7.067, 2.439], [2.755, 10.025, 9.557], [2.254, 4.846, 8.836]]}}, "structure_relaxed_by_dft": {"cubic_cell_side_angstrom": 10.271, "positions_angstrom": {"Al": [[0.201, 0.005, 3.323], [5.156, 4.816, 2.034], [1.265, 7.83, 2.707], [7.648, 9.257, 9.878]], "N": [[4.185, 5.737, 3.481], [6.822, 2.52, 7.06], [2.699, 7.23, 1.759], [1.453, 0.91, 10.086], [1.641, 8.674, 9.678], [3.99, 9.076, 0.147], [5.534, 6.418, 1.334], [4.64, 4.089, 6.014], [7.329, 7.44, 9.551], [0.907, 1.537, 4.096]], "O": [[2.937, 6.195, 9.525], [1.257, 5.408, 7.683], [9.487, 2.182, 6.283], [7.207, 4.689, 5.507], [2.986, 9.226, 5.9], [9.281, 9.619, 10.267], [6.546, 5.389, 7.821], [7.856, 0.129, 5.945], [6.716, 9.431, 1.35], [6.934, 8.622, 4.223], [0.933, 4.216, 3.606], [1.91, 2.542, 1.817], [9.754, 2.855, 0.884], [7.063, 2.607, 1.349], [4.018, 1.562, 6.331], [7.658, 2.31, 4.456], [3.466, 0.068, 8.181], [0.789, 7.758, 6.599], [7.238, 7.868, 6.793], [0.765, 0.157, 6.392], [1.036, 8.896, 4.226], [3.316, 3.794, 8.156], [7.207, 0.286, 8.808], [10.056, 5.616, 5.452], [7.857, 5.017, 0.646], [4.699, 8.652, 2.729], [1.455, 3.874, 9.856], [1.799, 2.765, 6.351], [5.895, 3.928, 3.464], [0.104, 6.62, 3.023], [4.562, 3.516, 1.132], [7.948, 7.394, 1.991], [8.626, 4.616, 3.389], [0.836, 9.42, 1.863], [5.546, 2.094, 9.505], [5.418, 9.624, 6.285], [9.077, 6.332, 7.764], [3.267, 3.188, 3.976], [4.904, 0.932, 1.57], [8.817, 9.854, 3.023], [8.058, 2.869, 9.272]], "Si": [[7.512, 6.75, 7.984], [4.371, 4.345, 4.359], [7.155, 6.553, 0.767], [1.385, 9.036, 5.839], [7.644, 8.808, 2.745], [6.267, 4.188, 6.731], [2.822, 7.62, 0.116], [5.506, 2.271, 0.849], [1.068, 2.549, 0.441], [5.006, 9.588, 1.419], [0.556, 9.715, 0.233], [8.247, 3.408, 0.507], [3.396, 3.025, 6.71], [6.923, 1.864, 8.659], [7.944, 1.752, 5.964], [3.996, 10.251, 6.663], [7.418, 3.872, 4.139], [10.062, 5.307, 3.86], [0.69, 1.689, 5.796], [6.871, 9.104, 5.804], [1.759, 2.86, 3.382], [0.152, 6.273, 6.88], [4.284, 7.061, 2.425], [2.758, 10.025, 9.569], [2.26, 4.853, 8.835]]}}, "run_times": ["a learned potential's quench at 7 K/ps in LAMMPS, 4 melts to a run, 4 runs (399 to 402 atoms): 3,154 to 3,285 s each on 4 vCPUs (AMD EPYC).", "a learned potential's quench of 6 small cells in LAMMPS (80 atoms): 160 s on 4 vCPUs (AMD EPYC).", "r²SCAN relaxation, 6 runs (77 to 80 atoms): 17 to 71 s each on 16 vCPUs (AMD EPYC, Intel Xeon).", "r²SCAN single point, 6 runs (77 to 80 atoms): 5 to 16 s each on 16 vCPUs (AMD EPYC, Intel Xeon).", "HSE06 single point, 6 runs (77 to 80 atoms): 9 to 18 s each on 16 vCPUs (AMD EPYC, Intel Xeon)."]}